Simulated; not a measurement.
{"material": "Fm-3m Cu(110) on P2₁3 FeSi(110)", "family": "metals on semiconductors and insulators", "design": {"substrate": "FeSi", "film": "Cu", "fit": 1}, "method": "One abrupt interface between two stoichiometric slabs in vacuum, at 0 K, with the film strained to the substrate. Indices are on the axes of each space group's standard setting. Each crystal was relaxed beforehand in r²SCAN+rVV10 in VASP. The learned potential PET-MAD ranked its faces and endings, and with D3 chose the arrangement, and but for magnetic metals and some other magnets set the film's thinning and inner displacements and each slab's far face, which DFT holds as they are. r²SCAN+rVV10 in our DFT code (PAW, 480 eV, dipole correction) relaxed up to 6 Å on each side of the interface, and the same atoms of each slab alone, for up to three pairs of endings. The values are those of the pair with the highest work of separation less the cost of its two cuts, which is the potential's less what the bare slabs gain in DFT. Band edges are those of the unstrained bulk crystals in HSE06, plus any spin–orbit shift from r²SCAN in VASP, lined up by the atoms' potentials in each slab's middle, and followed to the interface along any field there.", "check_against_measurements": {"summary": "The barriers were compared with published measurements on 249 pairs, whatever face was measured and with a pair's two barriers related by its measured gap, and were 0.45 eV off for electrons and 0.53 for holes (root mean square), with the largest misses on wide gaps. Their differences between two substrates under one metal beat predicting none, though for electrons only narrowly without the gaps of over 5 eV, but those between two metals on one substrate didn't: they were 0.44 eV off against 0.38, though 70% of those measured at 0.2 eV or more had the right sign. The works were compared with those of 62 pairs, mostly from liquid drops on ceramics or glass and then raised by 28% (the median by which the solid metals' calculated surface energies exceed their liquids' measured surface tensions), and were 0.76 J/m² too high on average, most of all on nitrides, SiC and diamond, and their differences were worse than predicting none (1.04 against 0.54 J/m²). The dipole is unchecked. Where two metals' barriers were calculated to differ by 0.65 eV or more, the measured difference was typically a third of that, so a ranking of metals is the calculation's, and may not hold in real contacts. The 25 electron barriers that were calculated at 0.6 eV or less, with 1.5 eV or more for holes, were 0.5 eV too low on average. About a fifth of the library was added after this comparison: most of its magnets, ordered alloys and semimetals, every crystal of over 24 atoms, and those with Pr, Nd or a noble gas. Eleven electron barriers with those metals, seven of them Cr's, were then 0.77 eV off, or 0.43 without Cr on BN, which was 2.2 eV too low. Three more were stopped unfinished.", "properties": {"electron barrier": {"bar": "missed, with an error in a change of substrate of 0.63 eV, against a bar of 0.40 and 1.31 for predicting no change", "least_change_taken_as_resolved": "0.65 eV"}, "hole barrier": {"bar": "missed, with an error in a change of substrate of 0.80 eV, against a bar of 0.40 and 1.71 for predicting no change", "least_change_taken_as_resolved": "0.8 eV"}}, "failed": {"a barrier's change between two metals on one substrate": "an error of 0.44 eV, against a bar of 0.40 and 0.38 for predicting no change", "work of separation": "an error in a change of 1.04 J/m², against a bar of 0.45 and 0.54 for predicting no change"}}, "known_limit": "Against measurements of liquid metals on crystals with a gap, this method's works of separation did worse than predicting no change. They are those of ideal, clean faces, and can be many times the measured ones, above all on diamond, SiC and nitrides.", "warnings": ["FeSi is taken to have no magnetic order, and so has no spin here, whether or not r²SCAN would give it a moment.", "Nothing tests how far the two crystals would react in time, or whether this interface could be grown. Other faces, endings or oxygen contents can give very different values."], "caution": "Some of these results are doubtful; see the notes after them.", "substrate": {"formula": "FeSi", "space_group": "P2_13", "lattice_lengths_A": [4.399, 4.399, 4.399], "face": "(110)", "cells_in_the_ending": 1, "outer_planes_before_relaxing": "Si, FeSi at 0.6 Å, Fe₂ at 1.3 Å, FeSi at 2.1 Å", "on_the_relaxed_bare_face": "each element's outermost atom lies at a depth of 0.0 Å for Si and 0.6 Å for Fe", "hse06_gap_eV": 1.46, "r2scan_rvv10_gap_without_spin_orbit_coupling_eV": 0.33, "spin_orbit_coupling_included": false, "bare_ionisation_energy_eV": 5.95, "bare_electron_affinity_eV": 4.5}, "film": {"formula": "Cu", "space_group": "Fm-3m", "lattice_lengths_A": [3.569, 3.569, 3.569], "face": "(110)", "cells_in_the_ending": 1, "outer_planes_before_relaxing": "Cu, Cu at 1.3 Å, Cu at 2.5 Å", "note": "The lattice lengths are the unstrained crystal's, and the bare levels the strained film's.", "bare_work_function_eV": 4.52}, "fit": "3 cells of Cu(110) on 1 of FeSi(110), with [1-1-2] along [001], in 27.4 Å² and 94 atoms; the film is strained by +0.6% and +0.6% in the plane and −0.3% along its normal", "values": {"electron_barrier_eV": 0.8, "hole_barrier_eV": 0.66, "work_of_separation_J_per_m2": 3.67, "shortest_distance_across_A": 2.36, "interface_dipole_eV": -0.77}, "standard_errors": {}, "definitions": {"electron_barrier_eV": "The substrate's conduction edge less the Fermi level.", "hole_barrier_eV": "The Fermi level less the substrate's valence edge.", "work_of_separation_J_per_m2": "The energy to part the interface into two relaxed slabs, with the film still strained.", "shortest_distance_across_A": "The shortest distance between an atom of the substrate and one of the film.", "interface_dipole_eV": "How far joining raises the film's levels against the substrate's, from where a common vacuum level puts them."}, "search": ["the learned potential PET-MAD, with D3's dispersion, relaxed 32 placings, and has a work of separation of 3.90 J/m² for this one", "FeSi ends, before relaxing and in one cell of its face, in Si, FeSi at 0.6 Å, Fe₂ at 1.3 Å, FeSi at 2.1 Å"], "other_endings": [], "bonding": "shortest distance across 2.36 Å (Cu–Si, the film's atom first); contacts within 1.17 times their covalent radii and 0.7 Å of both atoms' shortest: Cu–Si 32.9 per nm² at 2.36–2.74 Å, Cu–Fe 25.6 per nm² at 2.42–3.05 Å", "structure": {"cell_A": [[4.399, 0.0, 0.0], [0.0, 6.221, 0.0], [0.0, 0.0, 50.4]], "symbols": "Si Fe Si Fe Fe Fe Si Si Si Fe Si Fe Fe Fe Si Si Si Fe Si Fe Fe Fe Si Si Si Fe Si Fe Fe Fe Si Si Si Fe Si Fe Fe Fe Si Si Si Fe Si Fe Fe Fe Si Si Si Fe Si Fe Fe Fe Si Si Si Fe Si Fe Fe Fe Si Si Cu Cu Cu Cu Cu Cu Cu Cu Cu Cu Cu Cu Cu Cu Cu Cu Cu Cu Cu Cu Cu Cu Cu Cu Cu Cu Cu Cu Cu Cu", "substrate_atoms": 64, "positions_from_the_learned_potential_A": [[2.65, 6.09, 6.96], [0.47, 5.55, 7.53], [1.75, 3.68, 7.55], [3.93, 3.19, 8.18], [1.73, 1.53, 8.34], [2.7, 5.34, 9.09], [3.98, 1.02, 8.87], [0.41, 4.69, 9.62], [2.61, 3.08, 9.99], [0.48, 2.4, 10.56], [1.8, 0.59, 10.56], [3.91, 0.01, 11.27], [1.71, 4.66, 11.44], [2.69, 2.25, 12.11], [3.99, 4.09, 12.12], [0.4, 1.56, 12.68], [2.6, 0.0, 13.1], [0.5, 5.52, 13.67], [1.8, 3.68, 13.67], [3.9, 3.11, 14.37], [1.7, 1.56, 14.52], [2.7, 5.37, 15.22], [4.0, 0.99, 15.22], [0.4, 4.67, 15.79], [2.6, 3.11, 16.21], [0.5, 2.41, 16.78], [1.8, 0.57, 16.78], [3.9, 0.0, 17.48], [1.7, 4.67, 17.63], [2.7, 2.26, 18.33], [4.0, 4.1, 18.33], [0.4, 1.56, 18.9], [2.6, 0.0, 19.32], [0.5, 5.52, 19.89], [1.8, 3.68, 19.89], [3.9, 3.11, 20.59], [1.7, 1.56, 20.74], [2.7, 5.37, 21.44], [4.0, 0.99, 21.44], [0.4, 4.67, 22.01], [2.6, 3.11, 22.43], [0.5, 2.41, 23.0], [1.8, 0.57, 23.0], [3.9, 0.0, 23.7], [1.7, 4.67, 23.85], [2.7, 2.26, 24.55], [4.0, 4.1, 24.55], [0.4, 1.56, 25.12], [2.6, 0.0, 25.54], [0.49, 5.52, 26.1], [1.79, 3.68, 26.1], [3.9, 3.11, 26.79], [1.7, 1.55, 26.96], [2.68, 5.37, 27.65], [4.0, 0.97, 27.66], [0.38, 4.68, 28.22], [2.58, 3.09, 28.6], [0.48, 2.41, 29.19], [1.79, 0.55, 29.25], [3.92, 0.03, 29.9], [1.69, 4.59, 30.02], [2.68, 2.26, 30.68], [3.92, 4.12, 30.79], [0.39, 1.67, 31.37], [4.03, 3.24, 43.44], [1.84, 3.23, 42.32], [4.04, 3.23, 41.03], [1.84, 3.23, 39.8], [4.04, 3.24, 38.56], [1.82, 3.23, 37.32], [4.0, 3.24, 36.03], [1.78, 3.28, 34.86], [3.82, 3.22, 33.35], [1.6, 3.67, 32.34], [1.1, 1.16, 43.44], [3.3, 1.16, 42.32], [1.1, 1.16, 41.03], [3.3, 1.16, 39.8], [1.1, 1.16, 38.56], [3.32, 1.18, 37.3], [1.13, 1.16, 36.05], [3.37, 1.21, 34.78], [1.22, 1.37, 33.55], [2.29, 0.1, 31.69], [2.57, 5.31, 43.44], [0.37, 5.31, 42.32], [2.57, 5.31, 41.03], [0.37, 5.31, 39.8], [2.57, 5.31, 38.56], [0.36, 5.3, 37.32], [2.55, 5.32, 36.16], [0.3, 5.31, 34.86], [2.46, 5.37, 33.81], [0.12, 5.66, 32.47]], "relaxed_positions_A": [[2.65, 6.09, 6.96], [0.47, 5.55, 7.53], [1.75, 3.68, 7.55], [3.93, 3.19, 8.18], [1.73, 1.53, 8.34], [2.7, 5.34, 9.09], [3.98, 1.02, 8.87], [0.41, 4.69, 9.62], [2.61, 3.08, 9.99], [0.48, 2.4, 10.56], [1.8, 0.59, 10.56], [3.91, 0.01, 11.27], [1.71, 4.66, 11.44], [2.69, 2.25, 12.11], [3.99, 4.09, 12.12], [0.4, 1.56, 12.68], [2.6, 0.0, 13.1], [0.5, 5.52, 13.67], [1.8, 3.68, 13.67], [3.9, 3.11, 14.37], [1.7, 1.56, 14.52], [2.7, 5.37, 15.22], [4.0, 0.99, 15.22], [0.4, 4.67, 15.79], [2.6, 3.11, 16.21], [0.5, 2.41, 16.78], [1.8, 0.57, 16.78], [3.9, 0.0, 17.48], [1.7, 4.67, 17.63], [2.7, 2.26, 18.33], [4.0, 4.1, 18.33], [0.4, 1.56, 18.9], [2.6, 0.0, 19.32], [0.5, 5.52, 19.89], [1.8, 3.68, 19.89], [3.9, 3.11, 20.59], [1.7, 1.56, 20.74], [2.7, 5.37, 21.44], [4.0, 0.99, 21.44], [0.4, 4.67, 22.01], [2.6, 3.11, 22.43], [0.5, 2.41, 23.0], [1.8, 0.57, 23.0], [3.9, 0.0, 23.7], [1.7, 4.67, 23.85], [2.7, 2.26, 24.55], [4.0, 4.1, 24.55], [0.4, 1.56, 25.12], [2.6, 0.0, 25.54], [0.49, 5.52, 26.1], [1.79, 3.68, 26.11], [3.9, 3.11, 26.8], [1.7, 1.55, 26.96], [2.68, 5.37, 27.65], [4.0, 0.97, 27.67], [0.39, 4.68, 28.24], [2.6, 3.1, 28.61], [0.49, 2.41, 29.21], [1.79, 0.54, 29.26], [3.93, 0.02, 29.9], [1.7, 4.6, 30.03], [2.69, 2.28, 30.7], [3.93, 4.12, 30.78], [0.39, 1.66, 31.37], [4.04, 3.24, 43.48], [1.84, 3.24, 42.36], [4.04, 3.24, 41.06], [1.84, 3.24, 39.83], [4.04, 3.24, 38.6], [1.82, 3.24, 37.35], [4.01, 3.24, 36.05], [1.79, 3.28, 34.88], [3.83, 3.23, 33.37], [1.6, 3.67, 32.35], [1.11, 1.17, 43.48], [3.31, 1.17, 42.36], [1.11, 1.16, 41.06], [3.31, 1.17, 39.83], [1.11, 1.17, 38.6], [3.33, 1.19, 37.34], [1.14, 1.17, 36.07], [3.38, 1.2, 34.8], [1.24, 1.38, 33.55], [2.3, 0.1, 31.69], [2.57, 5.31, 43.48], [0.38, 5.31, 42.36], [2.58, 5.31, 41.06], [0.38, 5.31, 39.83], [2.58, 5.31, 38.6], [0.37, 5.31, 37.36], [2.56, 5.33, 36.18], [0.31, 5.31, 34.87], [2.48, 5.38, 33.82], [0.13, 5.67, 32.46]], "largest_force_eV_per_A": 0.014}, "notes_on_the_results": {"warnings": ["Alone, the slab of FeSi has states deep in its gap, as a face that isn't fully reconstructed does. Its bare levels, the dipole and the work may therefore be far from a real surface's, and so may the line-up where the crystals hardly bond.", "The joined cell has rearranged, moving an atom of Cu in Cu by 1.6 Å, and another search could end elsewhere."]}, "run_times": ["structure search with the learned potential PET-MAD and D3 (94 atoms): 221 s on 16 vCPUs (AMD EPYC).", "r²SCAN+rVV10 potentials and edges of a bulk crystal in our DFT code (8 atoms): 6 s on 16 vCPUs (AMD EPYC).", "HSE06 band edges of a bulk crystal in our DFT code (8 atoms): 10 s on 16 vCPUs (AMD EPYC).", "r²SCAN+rVV10 relaxation of a slab in our DFT code, 3 runs (30 to 94 atoms): 57 to 386 s each on 16 vCPUs (AMD EPYC).", "r²SCAN+rVV10 single point of a slab in our DFT code, 3 runs (30 to 94 atoms): 63 to 296 s each on 16 vCPUs (AMD EPYC)."]}